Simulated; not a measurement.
{"series": "Pairs of Hf on a site of Y with a defect on a site of Y in bixbyite Y2O3, at the charge -1", "what_changes": "the partner", "about": "These values are gathered from the members' own records, and the series may have further members that aren't given here. A pair of members is compared in the methods that have both. The methods disagree on it if two put it in opposite orders, each by more than any stated margin, and it's otherwise too close to tell if one is within that margin. Signs are counted likewise. A percentage is null where the mean size is within the margin. Agreement between methods doesn't show that they're right.", "quantities": [{"quantity": "the relaxation volume with the Fermi level tied to the valence band's edge, in Å³", "methods_and_checks": ["Plane-wave PAW DFT, from supercells' stresses, with each method on its own lattice. Against measurements, and as a share of their mean size, HSE06 missed the volumes of 12 dopants in Si, Ge, GaAs and diamond by 20% on average, the pressure shifts of 16 levels in Si, Ge, GaAs and InP by 19%, and the traceless dipoles of 6 defects in Si and diamond by 26%, with every clear sign right. Most of those levels' shifts are largely the band's own. No other host was checked, and so no oxide or nitride."], "members": [{"member": "Al on a site of Y", "HSE06": -0.6, "DD-r²SCAN": -1.2, "r²SCAN": -1.4}, {"member": "Ca on a site of Y", "HSE06": -2.4, "DD-r²SCAN": -2.8, "r²SCAN": -3.1, "HSEsol": -2.7}, {"member": "Ge on a site of Y", "HSE06": 0.9, "DD-r²SCAN": 0.2, "r²SCAN": 0.1}, {"member": "Si on a site of Y", "HSE06": -0.7, "DD-r²SCAN": -1.4, "r²SCAN": -1.5}], "agreement": {"margin": 0.7, "all methods": {"on_each_member's_sign": {"agree": 1, "disagree": 0, "too_close_to_tell": 3}, "on_each_pair's_order": {"agree": 5, "disagree": 0, "too_close_to_tell": 1}}, "DD-r²SCAN against HSE06": {"on_each_member's_sign": {"agree": 1, "disagree": 0, "too_close_to_tell": 3}, "on_each_pair's_order": {"agree": 5, "disagree": 0, "too_close_to_tell": 1}, "mean_difference": -0.6, "mean_absolute_difference_as_percent_of_the_mean_size": 52.2, "mean_absolute_difference_in_changes_between_members_as_percent_of_their_mean_size": 10.0}, "r²SCAN against HSE06": {"on_each_member's_sign": {"agree": 1, "disagree": 0, "too_close_to_tell": 3}, "on_each_pair's_order": {"agree": 5, "disagree": 0, "too_close_to_tell": 1}, "mean_difference": -0.775, "mean_absolute_difference_as_percent_of_the_mean_size": 67.4, "mean_absolute_difference_in_changes_between_members_as_percent_of_their_mean_size": 3.0}}}]}